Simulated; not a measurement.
{"formula": "Sc10Ga3As3", "space_group": "P-62m", "property": "a calculation that gave no result", "of": {"calculation": "magnetocrystalline anisotropy", "settings": {"functional": "r2SCAN", "self-consistent": false}}, "method": {"name": "magnetocrystalline anisotropy, for the crystal as relaxed in r²SCAN", "program": "dft"}, "caution": "The crystal's structure or ground state is in some doubt; see the notes after the results.", "structure": {"cell": {"a": 7.934, "c": 5.906}, "sites": [["Sc", "3f", 0.2398, 0, 0], ["Sc", "3g", 0.7595, 0, 0.5], ["Sc", "4h", "1/3", "2/3", 0.2465], ["Ga", "3f", 0.6062, 0, 0], ["As", "3g", 0.3926, 0, 0.5]], "relaxed_in": "r²SCAN", "starting_structure": "a guess, made by putting other elements into another crystal's structure, and relaxing or resizing it with learned potentials"}, "ground_state": {"method": "r²SCAN", "program": "dft", "energy_above_hull_meV_per_atom": 0, "magnetic_order": "ferromagnetic", "kind_of_order_is_decided_in_this_method": false}, "notes_on_the_results": {"notes": ["The anisotropy is not settled, since the spins' response to spin–orbit coupling could not be solved.", "The remaining notes are on the crystal's structure and ground state.", "The magnetic order is undecided, since the lowest states are too close to rank with confidence. DFT often gives a metal weak moments that the real one lacks, so this one's may not be real."]}, "run_times": {"this_calculation": ["r²SCAN single point with force-theorem magnetic anisotropy, stopped by an error (16 atoms, 175 k-points, spin-polarised): 77 s on 16 vCPUs (AMD EPYC)."]}}